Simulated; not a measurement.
{"series": "Diffusion of Cl along the Σ3 (112)[1-10] symmetric tilt boundary of metals", "what_changes": "the host", "about": "These values are gathered from the members' own records, and the series may have further members that aren't given here. A pair of members is compared in the methods that have both. The methods disagree on it if two put it in opposite orders, each by more than any stated margin, and it's otherwise too close to tell if one is within that margin. Signs are counted likewise. A percentage is null where the mean size is within the margin. Agreement between methods doesn't show that they're right.", "quantities": [{"quantity": "activation energy in the easiest direction, in eV", "methods_and_checks": ["r²SCAN forms and saddles in the DFT code, from a learned potential's search, with the other methods as single points on those structures, scaled to their own lattices. They're at 0 K, with one defect in a small periodic cell. Each activation energy counts from the lowest state in its own cell, so a boundary that binds the mover can have a higher one than the crystal and still carry more. H, B, C, N and O were made to travel only as interstitials. This sort missed its lab check, of activation energies in metals. Differences between guests in one metal were off by 0.41 eV, or 148% of their measured size. Differences between metals' self-diffusion were off by 0.50 eV, or 54% of their measured size. Most guests' measurements are of the triple product, which includes segregation, and were compared with the route's top over the guest in the perfect crystal. The median of three of our higher-energy boundaries stood for a polycrystal. Each was taken in its easiest direction, though a real polycrystal needs the harder ones too."], "members": [{"member": "Cu (fcc)", "note": "For Cl on a site, at the boundary: in its lowest form the two sides have sheared by 0.5 Å, which one defect couldn't do to a wide boundary, so its energy depends on the cell's coverage. For Cl in place of Cu, with one Cu vacancy, at the boundary: its highest hop along [1-10] moves 5 atoms at once, by 7.0 Å in all, in a cell only 8.0 Å wide, so its barrier may depend on that width. For Cl as an interstitial, or on a site beside an interstitial Cu atom, at the boundary: at its highest point in either direction the two sides have sheared by 0.6 Å, which one defect couldn't do to a wide boundary, so that barrier may depend on the cell's width.", "r²SCAN": 1.03, "PBEsol": 1.03, "RPBE": 0.87}, {"member": "Mo (bcc)", "r²SCAN": 2.45, "PBEsol": 2.47, "RPBE": 2.44}, {"member": "Rh (fcc)", "r²SCAN": 1.42, "PBEsol": 1.33, "RPBE": 1.33}, {"member": "W (bcc)", "note": "For Cl as an interstitial, or on a site beside an interstitial W atom, at the boundary: the host can rebuild around it into a structure that is 0.06 eV lower in r²SCAN, at the relaxations' settings. That was set aside, so its forms here are only metastable, and a route through rebuilt ones might have a lower top.", "r²SCAN": 3.33, "PBEsol": 3.31, "RPBE": 3.27}, {"member": "Ir (fcc)", "r²SCAN": 2.72, "PBEsol": 2.81, "RPBE": 2.52}], "agreement": {"margin": 0.05, "all methods": {"on_each_member's_sign": {"agree": 5, "disagree": 0}, "on_each_pair's_order": {"agree": 10, "disagree": 0}}, "PBEsol against r²SCAN": {"on_each_member's_sign": {"agree": 5, "disagree": 0}, "on_each_pair's_order": {"agree": 10, "disagree": 0}, "mean_difference": 0.0, "mean_absolute_difference_as_percent_of_the_mean_size": 2.0, "mean_absolute_difference_in_changes_between_members_as_percent_of_their_mean_size": 6.8}, "RPBE against r²SCAN": {"on_each_member's_sign": {"agree": 5, "disagree": 0}, "on_each_pair's_order": {"agree": 10, "disagree": 0}, "mean_difference": -0.104, "mean_absolute_difference_as_percent_of_the_mean_size": 4.7, "mean_absolute_difference_in_changes_between_members_as_percent_of_their_mean_size": 8.1}}}, {"quantity": "segregation energy of the lowest state, in eV (negative where it's bound)", "methods_and_checks": ["r²SCAN forms and saddles in the DFT code, from a learned potential's search, with the other methods as single points on those structures, scaled to their own lattices. They're at 0 K, with one defect in a small periodic cell. Each activation energy counts from the lowest state in its own cell, so a boundary that binds the mover can have a higher one than the crystal and still carry more. H, B, C, N and O were made to travel only as interstitials. This sort missed its lab check, of activation energies in metals. Differences between guests in one metal were off by 0.41 eV, or 148% of their measured size. Differences between metals' self-diffusion were off by 0.50 eV, or 54% of their measured size. Most guests' measurements are of the triple product, which includes segregation, and were compared with the route's top over the guest in the perfect crystal. The median of three of our higher-energy boundaries stood for a polycrystal. Each was taken in its easiest direction, though a real polycrystal needs the harder ones too."], "members": [{"member": "Cu (fcc)", "note": "For Cl on a site, at the boundary: in its lowest form the two sides have sheared by 0.5 Å, which one defect couldn't do to a wide boundary, so its energy depends on the cell's coverage. For Cl in place of Cu, with one Cu vacancy, at the boundary: its highest hop along [1-10] moves 5 atoms at once, by 7.0 Å in all, in a cell only 8.0 Å wide, so its barrier may depend on that width. For Cl as an interstitial, or on a site beside an interstitial Cu atom, at the boundary: at its highest point in either direction the two sides have sheared by 0.6 Å, which one defect couldn't do to a wide boundary, so that barrier may depend on the cell's width.", "r²SCAN": -0.64, "PBEsol": -0.5, "RPBE": -0.53}, {"member": "Mo (bcc)", "r²SCAN": -0.63, "PBEsol": -0.5, "RPBE": -0.55}, {"member": "Rh (fcc)", "r²SCAN": -1.13, "PBEsol": -1.1, "RPBE": -1.03}, {"member": "W (bcc)", "note": "For Cl as an interstitial, or on a site beside an interstitial W atom, at the boundary: the host can rebuild around it into a structure that is 0.06 eV lower in r²SCAN, at the relaxations' settings. That was set aside, so its forms here are only metastable, and a route through rebuilt ones might have a lower top.", "r²SCAN": -0.87, "PBEsol": -0.69, "RPBE": -0.76}, {"member": "Ir (fcc)", "r²SCAN": -1.52, "PBEsol": -1.61, "RPBE": -1.47}], "agreement": {"margin": 0.05, "all methods": {"on_each_member's_sign": {"agree": 5, "disagree": 0}, "on_each_pair's_order": {"agree": 9, "disagree": 0, "too_close_to_tell": 1}}, "PBEsol against r²SCAN": {"on_each_member's_sign": {"agree": 5, "disagree": 0}, "on_each_pair's_order": {"agree": 9, "disagree": 0, "too_close_to_tell": 1}, "mean_difference": 0.078, "mean_absolute_difference_as_percent_of_the_mean_size": 11.9, "mean_absolute_difference_in_changes_between_members_as_percent_of_their_mean_size": 28.6}, "RPBE against r²SCAN": {"on_each_member's_sign": {"agree": 5, "disagree": 0}, "on_each_pair's_order": {"agree": 9, "disagree": 0, "too_close_to_tell": 1}, "mean_difference": 0.09, "mean_absolute_difference_as_percent_of_the_mean_size": 9.4, "mean_absolute_difference_in_changes_between_members_as_percent_of_their_mean_size": 6.6}}}, {"quantity": "activation energy in the easiest direction less the perfect crystal's, in eV", "methods_and_checks": ["r²SCAN forms and saddles in the DFT code, from a learned potential's search, with the other methods as single points on those structures, scaled to their own lattices. They're at 0 K, with one defect in a small periodic cell. Each activation energy counts from the lowest state in its own cell, so a boundary that binds the mover can have a higher one than the crystal and still carry more. H, B, C, N and O were made to travel only as interstitials. This sort missed its lab check, of activation energies in metals. Differences between guests in one metal were off by 0.41 eV, or 148% of their measured size. Differences between metals' self-diffusion were off by 0.50 eV, or 54% of their measured size. Most guests' measurements are of the triple product, which includes segregation, and were compared with the route's top over the guest in the perfect crystal. The median of three of our higher-energy boundaries stood for a polycrystal. Each was taken in its easiest direction, though a real polycrystal needs the harder ones too."], "members": [{"member": "Cu (fcc)", "note": "For Cl on a site, at the boundary: in its lowest form the two sides have sheared by 0.5 Å, which one defect couldn't do to a wide boundary, so its energy depends on the cell's coverage. For Cl in place of Cu, with one Cu vacancy, at the boundary: its highest hop along [1-10] moves 5 atoms at once, by 7.0 Å in all, in a cell only 8.0 Å wide, so its barrier may depend on that width. For Cl as an interstitial, or on a site beside an interstitial Cu atom, at the boundary: at its highest point in either direction the two sides have sheared by 0.6 Å, which one defect couldn't do to a wide boundary, so that barrier may depend on the cell's width.", "r²SCAN": -0.41, "PBEsol": -0.57, "RPBE": -0.37}, {"member": "Mo (bcc)", "r²SCAN": -0.62, "PBEsol": -0.69, "RPBE": -0.56}, {"member": "Rh (fcc)", "r²SCAN": -1.32, "PBEsol": -1.85, "RPBE": -1.27}, {"member": "W (bcc)", "note": "For Cl as an interstitial, or on a site beside an interstitial W atom, at the boundary: the host can rebuild around it into a structure that is 0.06 eV lower in r²SCAN, at the relaxations' settings. That was set aside, so its forms here are only metastable, and a route through rebuilt ones might have a lower top.", "r²SCAN": -0.64, "PBEsol": -0.71, "RPBE": -0.6}, {"member": "Ir (fcc)", "r²SCAN": -0.47, "PBEsol": -0.66, "RPBE": -0.46}], "agreement": {"margin": 0.05, "all methods": {"on_each_member's_sign": {"agree": 5, "disagree": 0}, "on_each_pair's_order": {"agree": 7, "disagree": 0, "too_close_to_tell": 3}}, "PBEsol against r²SCAN": {"on_each_member's_sign": {"agree": 5, "disagree": 0}, "on_each_pair's_order": {"agree": 7, "disagree": 0, "too_close_to_tell": 3}, "mean_difference": -0.204, "mean_absolute_difference_as_percent_of_the_mean_size": 29.5, "mean_absolute_difference_in_changes_between_members_as_percent_of_their_mean_size": 52.3}, "RPBE against r²SCAN": {"on_each_member's_sign": {"agree": 5, "disagree": 0}, "on_each_pair's_order": {"agree": 9, "disagree": 0, "too_close_to_tell": 1}, "mean_difference": 0.04, "mean_absolute_difference_as_percent_of_the_mean_size": 5.8, "mean_absolute_difference_in_changes_between_members_as_percent_of_their_mean_size": 5.5}}}, {"quantity": "activation energy of that mover's dilute flux in the easiest direction less the perfect crystal's, in eV (with the segregation energy counted)", "methods_and_checks": ["r²SCAN forms and saddles in the DFT code, from a learned potential's search, with the other methods as single points on those structures, scaled to their own lattices. They're at 0 K, with one defect in a small periodic cell. Each activation energy counts from the lowest state in its own cell, so a boundary that binds the mover can have a higher one than the crystal and still carry more. H, B, C, N and O were made to travel only as interstitials. This sort missed its lab check, of activation energies in metals. Differences between guests in one metal were off by 0.41 eV, or 148% of their measured size. Differences between metals' self-diffusion were off by 0.50 eV, or 54% of their measured size. Most guests' measurements are of the triple product, which includes segregation, and were compared with the route's top over the guest in the perfect crystal. The median of three of our higher-energy boundaries stood for a polycrystal. Each was taken in its easiest direction, though a real polycrystal needs the harder ones too."], "members": [{"member": "Cu (fcc)", "note": "For Cl on a site, at the boundary: in its lowest form the two sides have sheared by 0.5 Å, which one defect couldn't do to a wide boundary, so its energy depends on the cell's coverage. For Cl in place of Cu, with one Cu vacancy, at the boundary: its highest hop along [1-10] moves 5 atoms at once, by 7.0 Å in all, in a cell only 8.0 Å wide, so its barrier may depend on that width. For Cl as an interstitial, or on a site beside an interstitial Cu atom, at the boundary: at its highest point in either direction the two sides have sheared by 0.6 Å, which one defect couldn't do to a wide boundary, so that barrier may depend on the cell's width.", "r²SCAN": -1.06, "PBEsol": -1.07, "RPBE": -0.9}, {"member": "Mo (bcc)", "r²SCAN": -1.25, "PBEsol": -1.19, "RPBE": -1.11}, {"member": "Rh (fcc)", "r²SCAN": -2.45, "PBEsol": -2.94, "RPBE": -2.3}, {"member": "W (bcc)", "note": "For Cl as an interstitial, or on a site beside an interstitial W atom, at the boundary: the host can rebuild around it into a structure that is 0.06 eV lower in r²SCAN, at the relaxations' settings. That was set aside, so its forms here are only metastable, and a route through rebuilt ones might have a lower top.", "r²SCAN": -1.51, "PBEsol": -1.41, "RPBE": -1.36}, {"member": "Ir (fcc)", "r²SCAN": -1.99, "PBEsol": -2.27, "RPBE": -1.92}], "agreement": {"margin": 0.05, "all methods": {"on_each_member's_sign": {"agree": 5, "disagree": 0}, "on_each_pair's_order": {"agree": 10, "disagree": 0}}, "PBEsol against r²SCAN": {"on_each_member's_sign": {"agree": 5, "disagree": 0}, "on_each_pair's_order": {"agree": 10, "disagree": 0}, "mean_difference": -0.124, "mean_absolute_difference_as_percent_of_the_mean_size": 11.4, "mean_absolute_difference_in_changes_between_members_as_percent_of_their_mean_size": 43.2}, "RPBE against r²SCAN": {"on_each_member's_sign": {"agree": 5, "disagree": 0}, "on_each_pair's_order": {"agree": 10, "disagree": 0}, "mean_difference": 0.134, "mean_absolute_difference_as_percent_of_the_mean_size": 8.1, "mean_absolute_difference_in_changes_between_members_as_percent_of_their_mean_size": 5.4}}}]}